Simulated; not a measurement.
{"series": "Adsorption of the hydrides of C, N, O and F on Si(111), with one F on each top Si atom", "what_changes": "the element", "about": "These values are gathered from the members' own records, and the series may have further members that aren't given here. A pair of members is compared in the methods that have both. The methods disagree on it if two put it in opposite orders, each by more than any stated margin, and it's otherwise too close to tell if one is within that margin. Signs are counted likewise. A percentage is null where the mean size is within the margin. Agreement between methods doesn't show that they're right.", "quantities": [{"quantity": "adsorption energy, in eV", "methods_and_checks": ["Plane-wave PAW DFT, with one adsorbate in a periodic slab's cell. A learned potential proposed the poses, r²SCAN+rVV10 relaxed the best, and the other functionals took its lowest structure, which they relaxed again on metals and left as it was elsewhere, so another form may be lower in them. Each value is for the lowest structure found in which the adsorbate stays whole, counted from the clean slab and the free adsorbate, and is negative for binding. A member that reacted in every start, or in effect in its lowest structure, is missing. Reactions weren't searched for and no barrier was calculated, so a member with no remark on a lower product may be only metastable too. Members can also differ in their cell, as each one's coverage shows, and unlike surfaces in their slab's thickness and in how fully they're ended."], "members": [{"member": "CH4", "note": "0.9 per nm²; no bond to the surface; its class is unchecked against measurements", "r²SCAN+rVV10": -0.09, "rev-vdW-DF2": -0.08, "RPBE-D3": -0.1, "HSE06-D3": -0.1, "ωB97M-V": -0.09}, {"member": "NH3", "note": "0.9 per nm²; no bond to the surface; its class is unchecked against measurements", "r²SCAN+rVV10": -0.42, "rev-vdW-DF2": -0.37, "RPBE-D3": -0.31, "HSE06-D3": -0.35, "ωB97M-V": -0.42}, {"member": "H2O", "note": "0.9 per nm²; no bond to the surface; its class is unchecked against measurements", "r²SCAN+rVV10": -0.29, "rev-vdW-DF2": -0.2, "RPBE-D3": -0.09, "HSE06-D3": -0.18, "ωB97M-V": -0.31}, {"member": "HF", "note": "0.9 per nm²; hydrogen-bonded; its class is unchecked against measurements", "r²SCAN+rVV10": -0.17, "rev-vdW-DF2": -0.08, "RPBE-D3": 0.04, "HSE06-D3": -0.05, "ωB97M-V": -0.14}], "agreement": {"margin": 0.05, "all methods": {"on_each_member's_sign": {"agree": 3, "disagree": 0, "too_close_to_tell": 1}, "on_each_pair's_order": {"agree": 4, "disagree": 1, "too_close_to_tell": 1}}, "rev-vdW-DF2 against r²SCAN+rVV10": {"on_each_member's_sign": {"agree": 4, "disagree": 0}, "on_each_pair's_order": {"agree": 5, "disagree": 0, "too_close_to_tell": 1}, "mean_difference": 0.06, "mean_absolute_difference_as_percent_of_the_mean_size": 24.7, "mean_absolute_difference_in_changes_between_members_as_percent_of_their_mean_size": 25.2}, "RPBE-D3 against r²SCAN+rVV10": {"on_each_member's_sign": {"agree": 3, "disagree": 0, "too_close_to_tell": 1}, "on_each_pair's_order": {"agree": 4, "disagree": 1, "too_close_to_tell": 1}, "mean_difference": 0.128, "mean_absolute_difference_as_percent_of_the_mean_size": 54.6, "mean_absolute_difference_in_changes_between_members_as_percent_of_their_mean_size": 67.6}, "HSE06-D3 against r²SCAN+rVV10": {"on_each_member's_sign": {"agree": 3, "disagree": 0, "too_close_to_tell": 1}, "on_each_pair's_order": {"agree": 5, "disagree": 0, "too_close_to_tell": 1}, "mean_difference": 0.0725, "mean_absolute_difference_as_percent_of_the_mean_size": 32.0, "mean_absolute_difference_in_changes_between_members_as_percent_of_their_mean_size": 38.7}, "ωB97M-V against r²SCAN+rVV10": {"on_each_member's_sign": {"agree": 4, "disagree": 0}, "on_each_pair's_order": {"agree": 5, "disagree": 0, "too_close_to_tell": 1}, "mean_difference": 0.0025, "mean_absolute_difference_as_percent_of_the_mean_size": 5.2, "mean_absolute_difference_in_changes_between_members_as_percent_of_their_mean_size": 13.5}}}]}